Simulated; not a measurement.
{"formula": "Ca2Ir3O9", "space_group": "Im-3", "property": "Bader charges", "method": {"name": "r²SCAN, with Bader's analysis of the density", "program": "our DFT code", "known_error": "In our tests on over 100 crystals, our DFT code's and VASP's mean charges of an element differed by 0.01 e in the median, and by about 0.3 e at most, in perchlorates, where our DFT code's match a calculation with all the electrons."}, "notes": ["Sites are numbered by element in the order of the structure's list, and are given only where an element's atoms differ by 0.05 e or more.", "A Bader charge is not an oxidation state: in a salt it's usually smaller, and in an alloy it also counts how the atoms share the space.", "Our own script averages the atoms' charges, and gives any maximum of the density on a bond between two like atoms of a non-metal or metalloid to those atoms.", "Electrons between the atoms, as in an electride, count as an atom's unless the density has a maximum there.", "The values leave out spin–orbit coupling.", "The remaining notes are on the crystal's structure and ground state.", "Without a U, r²SCAN can turn an insulating oxide or halide with moments into a metal.", "The magnetic orders were compared without spin–orbit coupling, which is strong on Ir, and can change which is lowest.", "r²SCAN can give a metal moments that are too large, or that the real one lacks, and can choose the wrong order."], "caution": "The crystal's structure or ground state is in some doubt; see the notes after the results.", "values": {"mean_charges_e": {"Ca": 1.67, "Ir": 1.91, "O": -1.01}, "charges_of_unlike_sites_e": {"O1": -0.87, "O2": -1.07}, "mean_basin_volumes_Å3": {"Ca": 13.4, "Ir": 11.5, "O": 13.3}}, "structure": {"cell": {"a": 9.231}, "sites": [["Ca", "8c", 0.25, 0.25, 0.25], ["Ir", "12e", 0.1603, 0, 0.5], ["O", "12d", 0.3645, 0, 0], ["O", "24g", 0, 0.3238, 0.2866]], "relaxed_in": "r²SCAN", "starting_structure": "a guess, made by putting other elements into another crystal's structure, and relaxing or resizing it with learned potentials"}, "ground_state": {"method": "r²SCAN", "program": "our DFT code", "energy_above_hull_meV_per_atom": 65, "magnetic_order": "antiferromagnetic"}, "notes_on_the_results": {"notes": ["The basins leave out 8% of the cell, where the density is under 0.001 electrons per bohr³.", "The remaining notes are on the crystal's structure and ground state.", "In its magnetic order, a distortion shifts atoms by up to 0.01 Å, which is averaged out in the structure that is given.", "Spin–orbit coupling takes the ground state's density of states at the Fermi level from 0.23 to 0.51 per eV per atom. So large a change may come from a sharp peak, and is then unreliable.", "Spin–orbit coupling takes the ground state's largest spin moment from 0.59 to 0.24 μB."]}, "run_times": {"this_property": ["Our DFT code, r²SCAN single point with Bader charges (56 atoms, 128 k-points, spin-polarised): 2.9 min on 16 vCPUs (AMD EPYC)."]}}